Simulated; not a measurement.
{"property": "local vibrational modes of a defect", "host": "bixbyite In₂O₃", "formula": "In2O3", "defect": "Si on a site of In paired with an interstitial O", "symbol": "Si_In–O_i", "charge": "+2", "space_group_of_the_host": "Ia-3", "series": ["Local modes of an interstitial O paired with another defect, in bixbyite In₂O₃", "Local modes of Si_In–O_i in bixbyite In₂O₃, by charge", "Local modes of Si_In–O_i(+2) across hosts"], "method": "Every value is calculated by DFT, and not measured, in the plane-wave PAW program VASP 6.6.1, and is in the meta-GGA r²SCAN unless it's under another method's name. The cell has 80 sites, on the lattice of r²SCAN in our DFT code, with one mean-value k-point, a cutoff of 500 eV and the PAW files In_d, O_GW_new and Si. Its charge has a uniform background, and its forces no correction for that. Each run began with a rough one in PBEsol, from neutral atoms, whose mismatch in charge can set off a BRMIX warning there. The form and spin that it starts from were the lowest at this charge in HSE06, in a search of many sites, shapes and spins in our DFT code, on an earlier build, in which this charge is stable for some Fermi levels. That leaves out states whose carrier spreads into the host's bands. Such a search misses a lower form in about 4% of cases. r²SCAN relaxed that start, and moved each light atom (O#1 and Si#2) by ±0.02 Å along three axes. The other force constants began as the perfect supercell's in r²SCAN, with guessed springs for new bonds. Those that a local mode needs were then calculated, by further moves along it, until at least 95% of it lay along calculated moves. That analysis is by our own code. To compare methods, the screened hybrid HSE06 and the GGAs PBEsol and RPBE were each set to relax the defect in that cell, and to move it there along the highest of those modes, up to three (only the highest of a degenerate set), allowing for a small change in their shape. All keep that one lattice. Each method's own would change its values. There is no dispersion term, spin–orbit coupling, temperature or zero-point expansion of the lattice.", "lab_check": "For modes of heavier atoms, r²SCAN passed a check against 45 measured lines in semiconductors, with none in an oxide. It found no mode for one. Its harmonic values of the rest were 2.0% off on average and 9% at worst, and its changes between defects in one host were 8% off, with the right sign in 269 of the 270 that were over 3%. HSE06 was about 2% off, and PBEsol and RPBE 3 to 4% too low. Over both H and heavier atoms, 45 isotope shifts were 4.6% off. Most of the measured lines were read in abstracts, reviews and tables, and no mode in a gap of the host's bands was among them.", "known_error": "In 95 defects in oxides, nitrides and other crystals with wide gaps, a cell of about twice this size changed local modes by 0.5% on average and 2.6% at most, but for one that relaxed otherwise. A 2×2×2 k-mesh changed those of about 120 defects by 0.2% on average and 3% at most. Harder PAW files at 950 eV changed 115 defects' modes by 0.5% on average and 7% at most. Moving every atom changed three defects' by at most 0.2%. A mode near a band's edge can count as local in one cell and not in another, and one can be missed if it's weakly localised, above all in a gap, or if it lies mostly on a displaced neighbour. Under 1,000 cm⁻¹ HSE06's values, which come from its forces, are now and then rough. ", "definitions": "A local mode here lies outside the perfect crystal's phonon bands (over 1% above their top, or in a gap and 2.5% clear of them), and has at least 30% of its kinetic energy on the light atoms and their neighbours. The defect's other atoms may have modes of their own, which are given apart, and only where they were calculated and lie over 2% above the bands. The point group is that of the atoms within about 3 Å of the defect, to 0.05 Å. Modes that it makes degenerate are given as one, at their mean, since the cell's shape and its k-points can split them, and can lower the point group too. Wavenumbers are harmonic unless they're called anharmonic, and are for each element's commonest isotope. Whether a mode shows in infrared absorption or Raman scattering isn't calculated. A light atom's force constants and own wavenumbers are with every other atom held, along its three principal axes, and aren't lines of a spectrum. Its quartiles are those of the wavenumbers among which its kinetic energy along that axis is shared once all atoms move. Inside the host's bands these are rough, since they rest mostly on the perfect crystal's force constants, and are no sharp lines. A small v is a vacancy.", "notes": ["The perfect host's force constants were calculated with the PAW file In_d_GW in place of In_d."], "structure_in_r²SCAN": {"shape": "One O lies between the sites, with 1 O at 1.37 Å and 1 Si at 1.84 Å. One Si lies 0.33 Å from a 6-fold site of In, with 6 O at 1.74 to 1.93 Å. Those two atoms are 1.84 Å apart.", "point_group": "C1", "atoms_Å": {"O#1": "0.000 0.000 0.000", "Si#2": "1.333 -0.283 1.234", "O#3": "-0.736 -1.081 -0.395", "O#4": "2.554 -0.894 2.305", "O#5": "2.223 0.973 0.368", "O#6": "0.380 0.958 2.093", "O#7": "2.007 -1.480 -0.091", "O#8": "0.126 -1.502 2.120", "O#9": "4.943 1.563 -0.372", "O#10": "2.318 3.532 2.481", "O#11": "-0.117 3.494 -0.394"}, "largest_force_left_eV/Å": 0.006}, "electrons_in_r²SCAN": {"net_spin_μB": 1, "moments_in_the_atoms'_spheres_μB": {"O#1": 0.39, "O#3": 0.23, "O#6": 0.14}, "least_gap_within_one_spin_at_the_k_point_eV": 0.62, "energies_of_other_net_spins_above_it_unrelaxed_eV": {"3 μB": 2.52}}, "top_of_the_host's_phonon_bands_in_r²SCAN": "628 cm⁻¹, from the force constants of a perfect cell of 160 sites. Those lack the long-range field of the longest longitudinal optical waves, which may lie higher, or in a gap. Without that field a gap among the optical bands can also close, and a mode in it then isn't listed.", "local_modes": [{"r²SCAN_wavenumber_cm⁻¹": 984, "degeneracy": 1, "lies": "57% above the host's phonon bands", "motion": "It mainly stretches O#3–O#1.", "shares_of_its_kinetic_energy": {"O#1": 0.52, "O#3": 0.45}, "moves_for_a_longest_of_1": {"O#1": "0.58 0.74 0.34", "Si#2": "0.01 0.08 0.04", "O#3": "-0.52 -0.74 -0.25", "O#5": "-0.04 -0.05 -0.03", "O#6": "-0.01 -0.06 -0.07", "O#7": "-0.06 0.00 -0.01", "O#8": "-0.02 -0.02 -0.05"}, "changes_of_bonds_with_those_moves": {"O#1–O#3": 1.93, "O#1–Si#2": -0.51, "Si#2–O#6": -0.14}, "direction_of_O#1's_move": "17° from a ⟨111⟩ direction", "isotopes_in_r²SCAN": [{"change": "¹⁸O in place of ¹⁶O at O#1", "wavenumber_cm⁻¹": 955, "shift_cm⁻¹": -28.5}, {"change": "¹⁸O in place of ¹⁶O at O#3", "wavenumber_cm⁻¹": 959, "shift_cm⁻¹": -24.9}], "by_method_cm⁻¹": {"r²SCAN": 984, "HSE06": 1214, "PBEsol": 967, "RPBE": 932}, "methods'_range_as_%_of_their_mean": 27.5}, {"r²SCAN_wavenumber_cm⁻¹": 724, "degeneracy": 1, "lies": "15% above the host's phonon bands", "motion": "It mainly stretches O#4–Si#2.", "shares_of_its_kinetic_energy": {"O#4": 0.64, "Si#2": 0.22, "O#7": 0.03, "O#5": 0.02}, "moves_for_a_longest_of_1": {"O#1": "0.10 -0.07 0.10", "Si#2": "-0.33 0.13 -0.27", "O#4": "0.68 -0.04 0.73", "O#5": "0.12 0.14 -0.04", "O#7": "-0.02 -0.13 -0.17", "O#8": "-0.14 -0.10 0.04"}, "changes_of_bonds_with_those_moves": {"O#1–Si#2": -0.59, "Si#2–O#4": 1.39, "Si#2–O#5": 0.12, "Si#2–O#6": -0.1, "Si#2–O#7": 0.2, "Si#2–O#8": 0.16}, "direction_of_Si#2's_move": "18° from a ⟨110⟩ direction", "isotopes_in_r²SCAN": [{"change": "³⁰Si in place of ²⁸Si at Si#2", "wavenumber_cm⁻¹": 720, "shift_cm⁻¹": -4.8}, {"change": "¹⁸O in place of ¹⁶O at O#4", "wavenumber_cm⁻¹": 700, "shift_cm⁻¹": -24.5}], "by_method_cm⁻¹": {"r²SCAN": 724, "HSE06": 735, "PBEsol": 702, "RPBE": 715}, "methods'_range_as_%_of_their_mean": 4.6}, {"r²SCAN_wavenumber_cm⁻¹": 690, "degeneracy": 1, "lies": "10% above the host's phonon bands", "shares_of_its_kinetic_energy": {"O#5": 0.35, "O#6": 0.21, "Si#2": 0.18, "O#1": 0.05, "O#7": 0.05, "O#8": 0.04}, "moves_for_a_longest_of_1": {"O#1": "-0.20 0.22 -0.26", "Si#2": "0.18 -0.44 0.26", "O#3": "-0.08 -0.20 -0.01", "O#4": "0.07 0.06 0.10", "O#5": "0.58 0.73 -0.36", "O#6": "-0.29 0.56 0.44", "O#7": "-0.07 -0.23 -0.31", "O#8": "-0.29 -0.20 0.00", "O#9": "-0.19 -0.03 0.10", "O#10": "-0.02 -0.05 -0.05"}, "changes_of_bonds_with_those_moves": {"O#1–O#3": 0.2, "O#1–Si#2": 0.72, "Si#2–O#4": -0.36, "Si#2–O#5": 1.34, "Si#2–O#6": 1.03, "Si#2–O#7": 0.18}, "isotopes_in_r²SCAN": [{"change": "¹⁸O in place of ¹⁶O at O#1", "wavenumber_cm⁻¹": 688, "shift_cm⁻¹": -1.8}, {"change": "³⁰Si in place of ²⁸Si at Si#2", "wavenumber_cm⁻¹": 686, "shift_cm⁻¹": -4.3}], "by_method_cm⁻¹": {"r²SCAN": 690, "HSE06": 711, "PBEsol": 666, "RPBE": 672}, "methods'_range_as_%_of_their_mean": 6.6}, {"r²SCAN_wavenumber_cm⁻¹": 648, "degeneracy": 1, "lies": "3% above the host's phonon bands, but so near them that the longest longitudinal optical waves, which the cell lacks, may reach it", "motion": "It's mostly a motion of other atoms, with under a tenth of its kinetic energy on O#1 and Si#2.", "shares_of_its_kinetic_energy": {"O#6": 0.18, "O#5": 0.17, "Si#2": 0.08, "O#9": 0.07, "O#10": 0.07, "O#11": 0.07, "O#8": 0.04, "O#4": 0.02}, "moves_for_a_longest_of_1": {"O#1": "-0.03 0.07 -0.21", "Si#2": "0.45 -0.03 -0.24", "O#3": "0.00 -0.09 0.03", "O#4": "0.19 0.12 0.25", "O#5": "-0.67 -0.67 0.24", "O#6": "-0.21 0.80 0.57", "O#7": "-0.19 0.10 -0.12", "O#8": "-0.38 -0.30 -0.04", "O#9": "0.52 0.16 -0.26", "O#10": "-0.49 -0.13 0.32", "O#11": "-0.48 0.11 0.34"}, "changes_of_bonds_with_those_moves": {"O#1–Si#2": 0.34, "Si#2–O#5": -1.25, "Si#2–O#6": 1.31, "Si#2–O#7": -0.39, "Si#2–O#8": 0.78}, "isotopes_in_r²SCAN": [{"change": "³⁰Si in place of ²⁸Si at Si#2", "wavenumber_cm⁻¹": 647, "shift_cm⁻¹": -1.7}]}, {"r²SCAN_wavenumber_cm⁻¹": 271, "degeneracy": 1, "lies": "in the gap between the host's phonon bands, from 259 to 290 cm⁻¹, but so near them that the longest longitudinal optical waves, which the cell lacks, may reach it", "shares_of_its_kinetic_energy": {"O#6": 0.15, "O#5": 0.12, "Si#2": 0.08, "O#4": 0.08, "O#1": 0.08, "O#7": 0.05, "O#8": 0.03, "O#3": 0.03}, "moves_for_a_longest_of_1": {"O#1": "0.47 -0.18 -0.52", "Si#2": "0.42 -0.11 -0.35", "O#3": "-0.32 0.07 0.27", "O#4": "0.56 -0.01 -0.48", "O#5": "0.39 -0.24 -0.79", "O#6": "0.90 0.01 -0.43", "O#7": "-0.31 -0.42 0.28", "O#8": "-0.11 0.17 0.40", "O#9": "0.22 0.03 0.16", "O#10": "-0.02 -0.04 -0.03"}, "changes_of_bonds_with_those_moves": {"Si#2–O#5": 0.1, "Si#2–O#6": -0.22, "Si#2–O#7": -0.5, "Si#2–O#8": 0.5}, "isotopes_in_r²SCAN": [{"change": "¹⁸O in place of ¹⁶O at O#1", "wavenumber_cm⁻¹": 269, "shift_cm⁻¹": -1.1}, {"change": "³⁰Si in place of ²⁸Si at Si#2", "wavenumber_cm⁻¹": 270, "shift_cm⁻¹": -0.8}]}], "light_atoms_in_r²SCAN": [{"atom": "O#1", "neighbours_Å": {"O#3": 1.366, "Si#2": 1.839}, "angle_between_them_°": 118, "principal_axes": [{"axis": "-0.61 -0.70 -0.37", "force_constant_eV/Å²": 31.7, "own_wavenumber_cm⁻¹": 734, "quartiles_cm⁻¹": [240, 980, 980]}, {"axis": "0.47 -0.70 0.54", "force_constant_eV/Å²": 15.4, "own_wavenumber_cm⁻¹": 512, "quartiles_cm⁻¹": [390, 540, 590]}, {"axis": "-0.63 0.16 0.76", "force_constant_eV/Å²": 4.76, "own_wavenumber_cm⁻¹": 284, "quartiles_cm⁻¹": [220, 230, 320]}]}, {"atom": "Si#2", "neighbours_Å": {"O#4": 1.736, "O#5": 1.766, "O#6": 1.785, "O#1": 1.839, "O#7": 1.909, "O#8": 1.93}, "principal_axes": [{"axis": "-0.69 0.44 -0.58", "force_constant_eV/Å²": 30.9, "own_wavenumber_cm⁻¹": 548, "quartiles_cm⁻¹": [370, 560, 690]}, {"axis": "0.71 0.58 -0.40", "force_constant_eV/Å²": 19.1, "own_wavenumber_cm⁻¹": 431, "quartiles_cm⁻¹": [270, 410, 520]}, {"axis": "-0.16 0.68 0.71", "force_constant_eV/Å²": 16.1, "own_wavenumber_cm⁻¹": 395, "quartiles_cm⁻¹": [270, 360, 470]}]}], "bonds_by_method_Å": {"O#1–O#3": {"r²SCAN": 1.366, "HSE06": 1.311, "PBEsol": 1.376, "RPBE": 1.392}, "mean from Si#2 to O#4, O#5 and O#6": {"r²SCAN": 1.762, "HSE06": 1.751, "PBEsol": 1.775, "RPBE": 1.775}}, "host_crystal": {"primitive_cell_Å": ["5.0785 5.0785 5.0785", "5.0785 -5.0785 -5.0785", "-5.0785 5.0785 -5.0785"], "supercell_matrices": {"80 sites": [[1, 0, 1], [0, 1, 1], [-1, -1, 0]]}}, "run_times": ["r²SCAN relaxation, force constants and local modes, in VASP, in the small cell (81 atoms): 12,066 s on 32 vCPUs (AMD EPYC).", "HSE06 relaxation and displacements, in VASP, in the small cell (81 atoms): 14,287 s on 32 vCPUs (AMD EPYC).", "PBEsol relaxation and displacements, in VASP, in the small cell (81 atoms): 1,344 s on 16 vCPUs (AMD EPYC).", "RPBE relaxation and displacements, in VASP, in the small cell (81 atoms): 2,290 s on 16 vCPUs (AMD EPYC).", "r²SCAN single point at another spin, in VASP, in the small cell (81 atoms): 379 s on 16 vCPUs (AMD EPYC)."]}